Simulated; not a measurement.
{"material": "amorphous Si₆₁Al₃₉ oxynitride with 28% N", "family": "silicate, aluminate and oxynitride glasses", "design": {"Al": 39, "Mg": 0, "Sr": 0, "La": 0, "Y": 0, "Sc": 0, "Ta": 0, "Ti": 0, "nitrogen": 28}, "nominal_atomic_percent": {"Si": 23.61, "Al": 15.1, "O": 44.13, "N": 17.16}, "method": "One small cell of this glass, which a learned potential quenched from the melt. r²SCAN in the DFT code relaxed the atoms without spin, in a cell whose volume the potential had set, and HSE06 was run on the result. A gap lies between a cell's highest filled and lowest empty levels at Γ, so tail and defect states count. The formation energy is from the elements' crystals and O₂ and N₂ molecules, with no correction. The quench is many orders of magnitude faster than any real melt's, and the glass has no hydrogen or pores, so a deposited film may be denser or lighter. This composition may crystallise, unmix or lose nitrogen when it is really melted.", "check_against_measurements": "None of these values has been checked against measurements.", "atoms_in_the_cell": {"Al": 12, "N": 14, "O": 35, "Si": 19}, "shows_crystalline_order": false, "formation_energy_ev_per_atom": -2.346, "r2scan_gap_ev": 3.319, "hse06_gap_ev": 4.24, "relaxation": {"converged": true, "steps": 6, "energy_change_ev": -0.129, "largest_force_left_ev_per_angstrom": 0.011}, "structure_from_the_learned_potential": {"cubic_cell_side_angstrom": 9.977, "positions_angstrom": {"Al": [[1.354, 6.163, 1.288], [0.24, 3.168, 3.926], [6.578, 8.744, 1.85], [5.127, 7.735, 4.023], [9.066, 0.779, 2.44], [4.51, 1.576, 7.742], [6.102, 4.892, 8.613], [5.634, 8.643, 6.764], [0.697, 6.378, 7.16], [4.666, 2.804, 4.998], [6.953, 3.326, 6.097], [5.466, 5.587, 2.69]], "N": [[3.159, 2.591, 8.627], [5.712, 7.319, 2.378], [9.476, 6.487, 1.894], [8.998, 9.457, 5.534], [7.317, 8.591, 7.626], [3.84, 4.336, 5.69], [2.239, 4.643, 0.576], [1.967, 5.085, 7.718], [4.38, 0.022, 6.688], [4.219, 1.277, 4.046], [6.148, 2.346, 1.8], [1.736, 6.347, 5.48], [5.165, 9.909, 1.619], [3.299, 2.096, 1.452]], "O": [[9.797, 2.927, 8.317], [7.842, 8.323, 0.477], [5.67, 1.103, 9.247], [3.517, 8.446, 4.449], [6.317, 4.867, 6.759], [7.736, 9.571, 3.082], [9.333, 5.237, 7.035], [7.191, 4.881, 2.6], [5.432, 8.429, 9.352], [5.545, 2.398, 6.564], [1.943, 0.322, 5.577], [9.269, 4.664, 4.004], [3.276, 0.119, 9.579], [0.854, 7.474, 0.145], [6.97, 6.241, 9.178], [5.375, 6.011, 4.474], [6.375, 3.231, 4.371], [4.861, 7.031, 6.702], [0.043, 7.91, 7.509], [8.589, 2.51, 2.81], [4.424, 4.961, 8.886], [1.034, 3.547, 5.733], [9.38, 0.367, 8.108], [0.957, 8.557, 3.977], [0.981, 1.455, 0.071], [4.254, 4.355, 2.543], [6.808, 3.418, 9.185], [8.579, 2.871, 6.053], [0.242, 1.189, 3.819], [6.312, 8.671, 5.025], [2.316, 6.685, 2.729], [8.293, 1.542, 0.234], [1.674, 3.592, 3.038], [9.788, 9.457, 1.563], [8.143, 7.098, 4.149]], "Si": [[2.917, 4.343, 8.943], [0.565, 9.89, 4.815], [9.721, 3.697, 6.885], [2.846, 3.734, 1.923], [7.123, 3.214, 2.892], [4.994, 5.59, 6.011], [6.966, 7.814, 9.079], [2.049, 7.361, 4.166], [2.251, 4.795, 6.048], [7.89, 8.664, 4.496], [8.627, 5.854, 3.175], [3.544, 0.095, 5.213], [4.639, 1.407, 2.317], [6.718, 2.149, 0.158], [2.607, 1.615, 9.919], [4.796, 9.775, 0.006], [8.925, 9.036, 7.241], [9.548, 7.97, 1.017], [9.616, 1.557, 9.143]]}}, "structure_relaxed_by_dft": {"cubic_cell_side_angstrom": 9.977, "positions_angstrom": {"Al": [[1.367, 6.165, 1.277], [0.289, 3.191, 3.956], [6.585, 8.728, 1.834], [5.113, 7.741, 3.989], [9.068, 0.776, 2.462], [4.48, 1.568, 7.743], [6.093, 4.916, 8.6], [5.621, 8.629, 6.771], [0.701, 6.398, 7.153], [4.653, 2.805, 4.988], [6.947, 3.308, 6.113], [5.465, 5.581, 2.696]], "N": [[3.159, 2.597, 8.627], [5.717, 7.308, 2.36], [9.505, 6.511, 1.931], [8.989, 9.457, 5.529], [7.307, 8.592, 7.636], [3.833, 4.322, 5.69], [2.256, 4.642, 0.578], [1.953, 5.088, 7.715], [4.369, 0.008, 6.688], [4.204, 1.273, 4.051], [6.142, 2.353, 1.788], [1.718, 6.325, 5.455], [5.162, 9.907, 1.631], [3.303, 2.097, 1.435]], "O": [[9.827, 2.958, 8.327], [7.858, 8.329, 0.471], [5.664, 1.1, 9.254], [3.514, 8.456, 4.447], [6.318, 4.868, 6.74], [7.735, 9.546, 3.077], [9.327, 5.257, 7.03], [7.198, 4.879, 2.616], [5.434, 8.414, 9.397], [5.528, 2.384, 6.557], [1.935, 0.327, 5.578], [9.308, 4.674, 4.006], [3.285, 0.118, 9.555], [0.867, 7.487, 0.148], [6.986, 6.246, 9.183], [5.33, 6.028, 4.473], [6.385, 3.202, 4.37], [4.848, 7.021, 6.727], [0.047, 7.939, 7.495], [8.596, 2.513, 2.807], [4.42, 4.98, 8.861], [1.032, 3.539, 5.74], [9.363, 0.382, 8.097], [0.946, 8.536, 3.994], [0.98, 1.439, 0.06], [4.265, 4.336, 2.55], [6.78, 3.423, 9.16], [8.583, 2.875, 6.096], [0.256, 1.175, 3.819], [6.294, 8.66, 5.02], [2.332, 6.694, 2.715], [8.287, 1.569, 0.205], [1.705, 3.594, 3.047], [9.8, 9.472, 1.572], [8.152, 7.078, 4.187]], "Si": [[2.917, 4.357, 8.936], [0.57, 9.876, 4.812], [9.729, 3.724, 6.896], [2.856, 3.734, 1.916], [7.126, 3.211, 2.881], [4.978, 5.587, 6.015], [6.966, 7.814, 9.094], [2.027, 7.331, 4.148], [2.253, 4.797, 6.054], [7.875, 8.649, 4.499], [8.647, 5.859, 3.192], [3.537, 0.07, 5.214], [4.616, 1.399, 2.323], [6.715, 2.16, 0.139], [2.608, 1.61, 9.904], [4.793, 9.767, 0.021], [8.913, 9.046, 7.235], [9.577, 7.972, 1.031], [9.621, 1.577, 9.127]]}}, "run_times": ["a learned potential's quench at 7 K/ps in LAMMPS, 4 melts to a run, 4 runs (398 to 400 atoms): 4,285 to 5,918 s each on 4 vCPUs (AMD EPYC).", "a learned potential's quench of 6 small cells in LAMMPS (80 atoms): 211 s on 4 vCPUs (AMD EPYC).", "r²SCAN relaxation, 6 runs (80 to 83 atoms): 22 to 47 s each on 16 vCPUs (Intel Xeon).", "r²SCAN single point, 6 runs (80 to 83 atoms): 5 to 13 s each on 16 vCPUs (AMD EPYC, Intel Xeon).", "HSE06 single point, 6 runs (80 to 83 atoms): 12 to 34 s each on 16 vCPUs (Intel Xeon)."]}